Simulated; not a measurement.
{"subject": "Diffusion of the Rh interstitial along the Σ3 (111)[1-10] symmetric tilt boundary of RhAl (CsCl type)", "series": ["Interstitials diffusing along the Σ3 (111)[1-10] symmetric tilt boundary of RhAl (CsCl type), in which the moving element changes", "Diffusion of the Rh interstitial along grain boundaries of RhAl (CsCl type), in which the boundary changes"], "method": "Plane-wave PAW r²SCAN, at a cutoff of 450 eV, with no spin–orbit coupling, zero-point energy, tunnelling or entropy. The periodic cell has 112 sites and one defect, 8.4 Å from its images. Its size is fixed, as are the atoms at its second boundary, 12.4 Å away. The perfect crystal's cell has 128 sites, and meshes that are about as dense. The perfect crystal's lowest form was also relaxed in r²SCAN in a cell of 432 sites. That changes its lowest energy by -0.29 eV in r²SCAN, and the segregation energies count from there. PBEsol and RPBE take r²SCAN's change. The perfect crystal's barriers are still the smaller cell's. A learned potential proposed the defect's forms and the hops between them, some of several atoms at once, within about 4.5 Å of the boundary. An optimiser of ours then relaxed on r²SCAN's forces the forms that might be lowest, and the forms and saddles of the lowest routes, aiming at 0.03 eV/Å, on 6 k-points and with a Gaussian smearing of 0.25 eV. Those runs had no spin. Each relaxed hop was traced from end to end, in steps that move no atom by more than about 1 Å, so a short one may have no points but its ends and its top. No frequencies were calculated. Each energy is a single point on 39 k-points, with a search for lower electronic states, extrapolated from a smearing of 0.15 eV. There the program solves a few k-points and interpolates to the rest, and the search's trials take a coarser mesh. The other methods are such single points on r²SCAN's deciding structures, on 39 k-points, scaled to their own volume of RhAl: PBEsol (360 eV, lengths × 0.9977) and RPBE (360 eV, lengths × 1.0142). Lengths, charges and moments are r²SCAN's. A route is a chain of hops that carries the defect on without end, at least partly along the named direction, and its migration barrier is its highest point over that defect's lowest form. Forms with Rh on the other element's site, beside an extra atom of that, were sought too, and a barrier counts from one if it's lowest. Hops to them weren't sought systematically, though any that turned up count, and that atom wasn't followed away. The clean boundary has the crystal's composition, and a strongly bound defect may mean that a real one doesn't. Each migration barrier counts from the lowest state in its own cell, so where the boundary binds the mover it can have a higher one than the crystal and still carry more.", "known_errors": "In random cases without a gap, a second search, twice as hard and on another potential, changed the easiest direction's value by 0.03 eV on average (2% of the mean value), and by over 0.1 eV in 4 of 32, and the other direction's by 0.02 eV on average (1% of the mean value), and by over 0.1 eV in 3 of 32. In tests, mostly of metals' grain boundaries, a new search in a cell of about twice the area changed the easiest direction's value by 0.15 eV on average (8% of the mean value), and by over 0.1 eV in 7 of 12, and the other direction's by 0.13 eV on average (6% of the mean value), and by over 0.1 eV in 3 of 11. One ordered boundary or interface at 0 K isn't a real one, which is more disordered and has many routes. ", "lab_check": "Too few measurements could be compared to pass or fail our migration barriers in conducting compounds. The mean error of r²SCAN was 1.56 eV for 3 loosely measured activation energies of guests in films of TiN (205% of their size, with all of ours too high). Such measurements disagree widely, and a film may have open gaps between its grains.", "clean_boundary": {"method": "r²SCAN", "crystal": "CsCl type", "sigma": 3, "disorientation_deg": 60.0, "energy_J_m2": 1.667, "excess_volume_A": 0.4, "work_of_separation_J_m2": 3.26, "roomiest_hole_radius_A": 2.08, "roomiest_hole_radius_in_the_bulk_A": 1.67, "repeat_in_coincidence_cells": 1, "found_by": "A search of 989 trials on interatomic potentials, ranked by the learned PET-MAD, varied the grains' slide, the boundary's number of atoms and its repeat, at the crystal's composition. r²SCAN relaxed the lowest candidates, and this is the lowest of those that ended soundly, or the simplest that ties with it."}, "doubts": ["Some of these results are doubtful; see the notes after them."], "in_the_perfect_crystal": [{"defect": "the Rh interstitial", "searched": {"PET-MAD": {"starts": 55, "forms": 1, "paths": 80}, "r²SCAN": {"forms": 1, "paths": 2, "further_tops_looked_at": 3}}, "forms": [{"form": "A", "atoms_between_sites": ["Rh", "Rh"], "Rh_atom_farthest_off_a_site": {"neighbours_A": {"Al": [2.21, 2.21], "Rh": [2.22]}, "next_atom_beyond_those_A": 2.51, "Voronoi_volume_A3": 12.0, "from_the_nearest_Rh_site_A": 1.11, "Bader_charge_e": -1.7}, "host_atoms_well_off_their_sites": 2, "over_the_lowest_form_eV": {"r²SCAN": 0.0}}], "main_hops": [{"hop": 1, "between_forms": ["A", "A"], "atoms_that_move_A": [["Rh", 1.4], ["Rh", 0.96], ["Rh", 0.96]], "Rh_at_the_top": {"neighbours_A": {"Al": [2.16, 2.16, 2.7, 2.71], "Rh": [2.28, 2.29, 2.74, 2.74]}, "next_atom_beyond_those_A": 3.35, "Voronoi_volume_A3": 12.3, "Bader_charge_e": -1.46}}], "lowest_route_in_any_direction": {"hops_in_a_repeat": 2, "repeat_A": 4.21, "highest_hop": 1}}], "at_the_boundary": [{"defect": "the Rh interstitial", "searched": {"PET-MAD": {"starts": 170, "forms": 8, "paths": 163}, "r²SCAN": {"forms": 7, "paths": 3, "further_tops_looked_at": 3}}, "forms": [{"form": "A", "antisites": ["Rh on Al"], "atoms_between_sites": ["Al"], "Rh_atom_farthest_off_a_site": {"height_A": 1.12, "neighbours_A": {"Al": [2.31, 2.36, 2.79, 2.79, 2.93], "Rh": [2.66, 2.66, 2.67, 2.75, 2.88, 2.88, 2.94]}, "next_atom_beyond_those_A": 3.99, "Voronoi_volume_A3": 14.0, "from_the_nearest_Rh_site_A": 2.48}, "host_atoms_well_off_their_sites": 2, "over_the_lowest_form_eV": {"r²SCAN": 0.0}}, {"form": "B", "antisites": ["Rh on Al", "Rh on Al"], "atoms_between_sites": ["Al", "Al"], "Rh_atom_farthest_off_a_site": {"height_A": 1.2, "neighbours_A": {"Al": [2.37, 2.39, 2.57, 2.62, 2.74, 2.93], "Rh": [2.66, 2.72, 2.74, 2.86, 2.91, 3.01]}, "next_atom_beyond_those_A": 3.98, "Voronoi_volume_A3": 13.7, "from_the_nearest_Rh_site_A": 2.43}, "host_atoms_well_off_their_sites": 4, "over_the_lowest_form_eV": {"r²SCAN": 0.13}}, {"form": "C", "atoms_between_sites": ["Rh", "Rh"], "Rh_atom_farthest_off_a_site": {"height_A": 0.0, "neighbours_A": {"Rh": [2.38, 2.46, 2.46, 2.97, 3.02], "Al": [2.41, 2.41, 2.67, 2.67, 3.09, 3.09]}, "next_atom_beyond_those_A": 3.6, "Voronoi_volume_A3": 13.6, "from_the_nearest_Rh_site_A": 1.51}, "host_atoms_well_off_their_sites": 2, "over_the_lowest_form_eV": {"r²SCAN": 0.71}}, {"form": "D", "atoms_between_sites": ["Rh"], "Rh_atom_farthest_off_a_site": {"height_A": 0.0, "neighbours_A": {"Rh": [2.42, 2.43, 2.69, 2.69, 2.7], "Al": [2.68, 2.68, 2.69, 2.69, 2.69, 2.69]}, "next_atom_beyond_those_A": 3.7, "Voronoi_volume_A3": 13.3, "from_the_nearest_Rh_site_A": 1.93}, "host_atoms_well_off_their_sites": 1, "over_the_lowest_form_eV": {"r²SCAN": 1.17}}, {"form": "E", "atoms_between_sites": ["Al", "Rh", "Rh"], "Rh_atom_farthest_off_a_site": {"height_A": 0.06, "neighbours_A": {"Rh": [2.41, 2.5, 2.53], "Al": [2.41, 2.43, 2.64, 2.74, 2.99]}, "next_atom_beyond_those_A": 3.05, "Voronoi_volume_A3": 14.8, "from_the_nearest_Rh_site_A": 1.48}, "host_atoms_well_off_their_sites": 3, "over_the_lowest_form_eV": {"r²SCAN": 1.37}}, {"form": "F", "antisites": ["Rh on Al"], "atoms_between_sites": ["Al"], "Rh_atom_farthest_off_a_site": {"height_A": 2.49, "neighbours_A": {"Rh": [2.57, 2.63, 2.63, 2.76, 2.76, 2.78, 2.79, 2.88], "Al": [2.62, 2.62, 2.68, 3.14, 3.14, 3.25, 3.25]}, "next_atom_beyond_those_A": 4.22, "Voronoi_volume_A3": 14.1, "from_the_nearest_Rh_site_A": 2.43}, "host_atoms_well_off_their_sites": 2, "over_the_lowest_form_eV": {"r²SCAN": 1.4}}, {"form": "G", "atoms_between_sites": ["Rh", "Rh"], "Rh_atom_farthest_off_a_site": {"height_A": 3.59, "neighbours_A": {"Al": [2.22, 2.24], "Rh": [2.27]}, "next_atom_beyond_those_A": 2.53, "Voronoi_volume_A3": 12.1, "from_the_nearest_Rh_site_A": 1.14}, "host_atoms_well_off_their_sites": 2, "over_the_lowest_form_eV": {"r²SCAN": 4.85}}], "main_hops": [{"hop": 1, "between_forms": ["C", "C"], "atoms_that_move_A": [["Rh", 1.94], ["Rh", 1.42], ["Rh", 1.04]], "Rh_at_the_top": {"height_A": 0.0, "neighbours_A": {"Al": [2.39, 2.39, 2.96, 2.96, 2.96, 2.97], "Rh": [2.43, 2.43, 2.63, 2.63, 2.9]}, "next_atom_beyond_those_A": 3.53, "Voronoi_volume_A3": 13.6}, "top_over_its_two_ends_eV": {"r²SCAN": [0.35, 0.35]}, "top_over_the_lowest_form_eV": {"r²SCAN": 1.06}}], "lowest_route_along_[1-10]": {"hops_in_a_repeat": 1, "repeat_A": {"[1-10]": 2.11, "[11-2]": 3.65}, "highest_hop": 1, "migration_barrier_eV": {"r²SCAN": 1.06, "PBEsol": 0.97, "RPBE": 0.92}}, "lowest_route_along_[11-2]": {"hops_in_a_repeat": 1, "repeat_A": {"[1-10]": 2.11, "[11-2]": 3.65}, "highest_hop": 1, "migration_barrier_eV": {"r²SCAN": 1.06, "PBEsol": 0.97, "RPBE": 0.92}}}], "result": {"along [1-10]": {"migration_barrier_eV": {"r²SCAN": 1.06, "PBEsol": 0.97, "RPBE": 0.92}}, "along [11-2]": {"migration_barrier_eV": {"r²SCAN": 1.06, "PBEsol": 0.97, "RPBE": 0.92}}, "segregation_energy_eV_negative_if_bound": {"r²SCAN": -5.3, "PBEsol": -5.23, "RPBE": -4.75}, "easiest_top_over_the_lowest_state_in_the_perfect_crystal_eV": {"r²SCAN": -4.24, "PBEsol": -4.26, "RPBE": -3.83}, "easiest_direction_less_the_perfect_crystal_eV": {"r²SCAN": 0.51, "PBEsol": 0.44, "RPBE": 0.44}, "with_the_segregation_energy_counted": {"about": "That difference plus the segregation energy is the change in the activation energy of the flux that this defect carries, while it's dilute and in equilibrium with the perfect crystal. A strongly bound one soon fills its sites, and then gains less. Another defect may carry more.", "easiest_direction_less_the_perfect_crystal_eV": {"r²SCAN": -4.79, "PBEsol": -4.79, "RPBE": -4.31}, "agreement": "The methods agree on the sign. In r²SCAN, PBEsol and RPBE that flux has a lower activation energy along the boundary. They span 0.48 eV, or 10% of the largest."}, "log10_rates": {"about": "The common logarithm of (kT/h) exp(−E/kT), per second, with that migration barrier as E. The prefactor is assumed, and entropies and correlation are left out, so it may be off by a few powers of ten. It's for a defect that is already there.", "at_100_C": {"easiest direction": {"r²SCAN": -1.4, "PBEsol": -0.2, "RPBE": 0.5, "spread": 1.9}, "perfect crystal": {"r²SCAN": 5.5, "PBEsol": 5.6, "RPBE": 6.4, "spread": 0.9}}, "at_400_C": {"easiest direction": {"r²SCAN": 5.2, "PBEsol": 5.9, "RPBE": 6.3, "spread": 1.1}, "perfect crystal": {"r²SCAN": 9.0, "PBEsol": 9.1, "RPBE": 9.6, "spread": 0.6}}}}, "structures": {"of": "the Rh interstitial, at the boundary, relaxed in r²SCAN", "cell_A": [[8.4246, 0.0, 0.0], [4.2123, 7.2959, 0.0], [0.0, 0.0, 24.8671]], "boundary_at_z_A": 12.43, "symbols": "Al Al Al Al Al Al Al Al Rh Rh Rh Rh Rh Rh Rh Rh Rh Rh Rh Rh Al Al Al Al Al Al Al Al Al Al Al Al Al Al Al Al Al Al Al Al Al Al Al Al Al Al Al Al Al Al Al Al Al Al Al Al Al Al Al Al Al Al Al Al Al Al Al Al Rh Rh Rh Rh Rh Rh Rh Rh Rh Rh Rh Rh Rh Rh Rh Rh Rh Rh Rh Rh Rh Rh Rh Rh Rh Rh Rh Rh Rh Rh Rh Rh Rh Rh Rh Rh Rh Rh Rh Rh Rh Rh Rh Rh Rh", "lowest_form_A": [[0.0, 0.0, 1.22], [0.0, 0.0, 23.64], [2.11, 3.65, 1.22], [2.11, 3.65, 23.64], [4.21, 0.0, 1.22], [4.21, 0.0, 23.64], [6.32, 3.65, 1.22], [6.32, 3.65, 23.64], [2.11, 1.22, 0.0], [4.21, 2.43, 1.93], [4.21, 2.43, 22.93], [4.21, 4.86, 0.0], [6.32, 6.08, 1.93], [6.32, 6.08, 22.93], [6.32, 1.22, 0.0], [8.43, 2.43, 1.93], [8.43, 2.43, 22.93], [8.43, 4.86, 0.0], [10.53, 6.08, 1.93], [10.53, 6.08, 22.93], [2.1, 1.21, 2.7], [4.2, 2.42, 4.45], [-0.02, -0.01, 6.18], [2.08, 1.2, 7.91], [4.17, 2.39, 9.65], [-0.06, 0.01, 11.18], [-0.0, 0.02, 13.7], [4.17, 2.45, 15.09], [2.12, 1.23, 16.94], [0.01, 0.02, 18.69], [4.22, 2.43, 20.41], [2.11, 1.22, 22.17], [4.21, 4.86, 2.68], [6.31, 6.07, 4.45], [2.08, 3.63, 6.19], [4.19, 4.85, 7.8], [6.31, 6.07, 9.64], [1.98, 3.57, 11.26], [4.03, 4.75, 12.52], [6.39, 6.12, 15.24], [4.23, 4.87, 17.14], [2.12, 3.65, 18.69], [6.34, 6.09, 20.42], [4.22, 4.86, 22.19], [6.32, 1.21, 2.69], [8.41, 2.42, 4.45], [4.19, -0.01, 6.17], [6.3, 1.2, 7.89], [8.39, 2.41, 9.67], [4.14, -0.05, 11.14], [4.2, -0.01, 13.66], [8.48, 2.46, 15.15], [6.34, 1.23, 16.94], [4.23, 0.01, 18.68], [8.44, 2.44, 20.41], [6.32, 1.22, 22.17], [8.42, 4.86, 2.69], [10.52, 6.07, 4.45], [6.31, 3.63, 6.18], [8.4, 4.84, 7.91], [10.48, 6.06, 9.65], [6.3, 3.58, 11.18], [6.34, 3.63, 13.7], [10.53, 6.02, 15.09], [8.45, 4.87, 16.94], [6.34, 3.65, 18.69], [10.54, 6.09, 20.41], [8.43, 4.86, 22.17], [-0.01, -0.0, 3.66], [2.09, 1.21, 5.32], [4.19, 2.41, 7.02], [-0.03, -0.01, 8.69], [2.06, 1.18, 10.45], [4.31, 2.21, 12.28], [2.1, 1.17, 14.41], [0.01, 0.05, 16.19], [4.24, 2.43, 17.84], [2.12, 1.22, 19.54], [0.01, 0.0, 21.21], [2.1, 3.64, 3.66], [4.2, 4.85, 5.3], [6.3, 6.07, 7.02], [2.08, 3.63, 8.73], [4.21, 4.86, 10.24], [6.23, 6.03, 12.37], [4.32, 4.93, 14.77], [2.13, 3.66, 16.23], [6.34, 6.09, 17.85], [4.23, 4.87, 19.59], [2.11, 3.65, 21.21], [4.2, -0.0, 3.66], [6.3, 1.21, 5.32], [8.41, 2.42, 7.02], [4.18, -0.02, 8.69], [6.29, 1.19, 10.4], [8.27, 2.35, 12.38], [6.32, 1.21, 14.4], [4.25, 0.02, 16.15], [8.44, 2.44, 17.86], [6.33, 1.22, 19.55], [4.22, 0.0, 21.21], [6.31, 3.64, 3.66], [8.41, 4.85, 5.32], [10.5, 6.06, 7.02], [6.3, 3.62, 8.69], [8.38, 4.84, 10.45], [10.4, 6.26, 12.28], [8.39, 4.88, 14.41], [6.37, 3.63, 16.19], [10.54, 6.1, 17.84], [8.44, 4.87, 19.54], [6.33, 3.65, 21.21], [10.61, 3.69, 13.56]], "top_of_the_easiest_route_A": [[0.0, 0.0, 1.22], [0.0, 0.0, 23.64], [2.11, 3.65, 1.22], [2.11, 3.65, 23.64], [4.21, 0.0, 1.22], [4.21, 0.0, 23.64], [6.32, 3.65, 1.22], [6.32, 3.65, 23.64], [2.11, 1.22, 0.0], [4.21, 2.43, 1.93], [4.21, 2.43, 22.93], [4.21, 4.86, 0.0], [6.32, 6.08, 1.93], [6.32, 6.08, 22.93], [6.32, 1.22, 0.0], [8.43, 2.43, 1.93], [8.43, 2.43, 22.93], [8.43, 4.86, 0.0], [10.53, 6.08, 1.93], [10.53, 6.08, 22.93], [2.11, 1.22, 2.68], [4.22, 2.43, 4.45], [-0.0, -0.01, 6.18], [2.1, 1.21, 7.73], [4.24, 2.44, 9.62], [-0.1, -0.06, 11.18], [-0.1, -0.06, 13.69], [4.24, 2.44, 15.24], [2.1, 1.21, 17.13], [-0.01, -0.0, 18.69], [4.22, 2.43, 20.42], [2.1, 1.22, 22.19], [4.21, 4.86, 2.69], [6.32, 6.07, 4.45], [2.11, 3.66, 6.17], [4.21, 4.87, 7.91], [6.31, 6.06, 9.7], [2.08, 3.61, 11.18], [2.08, 3.61, 13.69], [6.31, 6.06, 15.17], [4.21, 4.87, 16.96], [2.11, 3.66, 18.7], [6.32, 6.07, 20.41], [4.21, 4.86, 22.17], [6.32, 1.22, 2.69], [8.42, 2.43, 4.45], [4.22, -0.01, 6.17], [6.32, 1.2, 7.91], [8.41, 2.43, 9.69], [4.17, -0.01, 11.18], [4.17, -0.01, 13.68], [8.41, 2.43, 15.17], [6.32, 1.2, 16.96], [4.22, -0.01, 18.7], [8.42, 2.43, 20.42], [6.32, 1.22, 22.17], [8.43, 4.86, 2.69], [10.53, 6.08, 4.45], [6.32, 3.64, 6.18], [8.43, 4.86, 7.9], [10.51, 6.06, 9.66], [6.23, 3.59, 11.17], [6.23, 3.59, 13.69], [10.51, 6.06, 15.2], [8.43, 4.86, 16.96], [6.32, 3.64, 18.69], [10.53, 6.08, 20.42], [8.43, 4.86, 22.18], [0.0, -0.0, 3.65], [2.1, 1.21, 5.28], [4.22, 2.43, 7.01], [-0.01, -0.01, 8.71], [2.19, 1.26, 10.08], [4.17, 2.41, 12.43], [2.18, 1.26, 14.78], [-0.01, -0.01, 16.16], [4.22, 2.43, 17.86], [2.1, 1.21, 19.59], [0.0, -0.0, 21.21], [2.1, 3.65, 3.65], [4.21, 4.86, 5.32], [6.32, 6.06, 7.02], [2.1, 3.68, 8.66], [4.19, 4.85, 10.45], [6.49, 5.69, 12.43], [4.19, 4.85, 14.42], [2.1, 3.68, 16.2], [6.32, 6.06, 17.85], [4.21, 4.86, 19.55], [2.1, 3.65, 21.21], [4.21, -0.0, 3.65], [6.32, 1.22, 5.32], [8.41, 2.43, 7.02], [4.24, -0.02, 8.67], [6.3, 1.2, 10.45], [8.18, 2.76, 12.43], [6.3, 1.2, 14.42], [4.24, -0.02, 16.2], [8.41, 2.43, 17.85], [6.32, 1.22, 19.55], [4.21, -0.0, 21.21], [6.32, 3.65, 3.66], [8.42, 4.86, 5.32], [10.54, 6.08, 7.01], [6.31, 3.64, 8.7], [8.43, 4.86, 10.42], [10.49, 6.06, 12.43], [8.43, 4.86, 14.44], [6.31, 3.64, 16.16], [10.54, 6.08, 17.86], [8.42, 4.86, 19.55], [6.32, 3.65, 21.21], [1.66, 0.95, 12.43]]}, "notes_on_the_results": {"doubts": ["For the Rh interstitial, at the boundary: its lowest form has an atom on another element's site, and might come apart."]}, "run_times": ["search for forms and paths on the learned potential PET-MAD (113 atoms): 1,091 s on 16 vCPUs (AMD EPYC).", "r²SCAN relaxations of forms, paths and saddles in the DFT code, 14 runs (113 to 129 atoms): 76 to 1,225 s each on 8 vCPUs (AMD EPYC, Intel Xeon).", "search for forms and paths on the learned potential PET-MAD, 9 runs (113 to 129 atoms): 2 to 3,483 s each on 8 vCPUs (AMD EPYC, Intel Xeon).", "r²SCAN single point, with a search for lower electronic states, in the DFT code, 9 runs (112 to 113 atoms): 462 to 1,054 s each on 8 vCPUs (AMD EPYC, Intel Xeon).", "PBEsol stresses of the perfect crystal, for its lattice, in the DFT code (2 atoms): 10 s on 16 vCPUs (AMD EPYC).", "PBEsol single point, with a search for lower electronic states, in the DFT code, 3 runs (112 to 113 atoms): 192 to 657 s each on 8 vCPUs (AMD EPYC, Intel Xeon).", "RPBE stresses of the perfect crystal, for its lattice, in the DFT code (2 atoms): 8 s on 16 vCPUs (AMD EPYC).", "RPBE single point, with a search for lower electronic states, in the DFT code, 3 runs (112 to 113 atoms): 334 to 441 s each on 8 vCPUs (AMD EPYC).", "r²SCAN single point, with a search for lower electronic states, in the DFT code, 2 runs (129 atoms): 33 to 39 s each on one H200.", "PBEsol single point, with a search for lower electronic states, in the DFT code, 2 runs (129 atoms): 20 to 24 s each on one H200.", "RPBE single point, with a search for lower electronic states, in the DFT code, 2 runs (129 atoms): 18 to 21 s each on one H200.", "r²SCAN single point, with a search for lower electronic states, in the DFT code (128 atoms): 207 s on 16 vCPUs (AMD EPYC).", "PBEsol single point, with a search for lower electronic states, in the DFT code (128 atoms): 87 s on 16 vCPUs (AMD EPYC).", "RPBE single point, with a search for lower electronic states, in the DFT code (128 atoms): 80 s on 16 vCPUs (AMD EPYC).", "r²SCAN relaxation (129 atoms): 171 s on 8 vCPUs (Intel Xeon).", "r²SCAN single point, with a search for lower electronic states, in the DFT code, 3 runs (129 to 433 atoms): 29 to 135 s each on one H100.", "r²SCAN relaxation (433 atoms): 20 s on one H100."]}